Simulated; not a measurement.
{"reaction": "RhCl3 + Si2H6 → RhHCl2 + SiH3SiH2Cl", "what": "Exchange of ligands in the gas: Cl on Rh changes places with H on the Si of Si2H6.", "about": "One reaction of two uncharged molecules in the gas. The first is a precursor for atomic layer or chemical vapour deposition, a fragment of one or the product of its earlier exchanges, and the other a co-reactant, etchant, by-product or radical that it may meet. Such reactions run where doses overlap, and are only analogues of those on a surface. The reaction was listed by rule, so the same pair may react faster in another way, and its molecules may never have been made. Each is taken as a monomer, though some, such as BH3 and many of Al's, dimerise. Formulas show which atoms are joined, and no multiple bonds.", "method": {"program": "PySCF 2.15.1, in Gaussian basis sets with density fitting. Elements beyond Kr have scalar-relativistic core potentials, and lighter ones no relativity.", "search": "The learned potential OrbMol-v2 searched each molecule's shapes, conformers and spins. It sought the path from random guesses with the bonds half made, and by drawing the free molecules together, and followed each saddle down on both sides. Isomers of one complex are taken to interconvert freely.", "structures": "The lowest few forms of each molecule and the lowest path's saddles were relaxed in ωB97X-D3(BJ), in def2-TZVP with def2-SVP on C and H. So were that path's intermediates, and the reactants' complex and the deepest one where the potential binds them by over 34 kJ/mol, in one whole spin. That functional also gave the harmonic vibrations (by finite differences), the dipoles, the Mayer bond orders and the Hirshfeld charges, whose free atoms are spherical, spin-restricted Hartree–Fock ones.", "energies": "Single points on those structures in def2-TZVPD, with no counterpoise correction. ωB97M-V is the main method, and each molecule has the spin that is lowest in it. Open shells are unrestricted, and so is a singlet saddle, pair's complex or molecule with a partly filled d shell, where ωB97X-D3(BJ) finds that lower. Those states were tested for stability only in that functional, from which the others start. The d⁰ molecules of Cr, Ru and Os were tested too, unless a doubt says otherwise, but are taken as open shells only where all four functionals prefer that by 8 kJ/mol or more, since exact exchange favours it. Other singlet molecules are restricted and untested. r²SCAN has no exact exchange, and usually puts barriers too low. Spin–orbit coupling is left out, but for the levels of free O, OH and halogen atoms, which are from separate first-order PBE0 runs in our DFT code.", "CCSD(T)": "On restricted Hartree–Fock orbitals with a frozen core, in def2-TZVPP, plus MP2's change on going to def2-QZVPP. It isn't extrapolated to a complete basis. Transition metals' outer s and p shells, and the d shells of Ga to Br and In to I, are correlated in these valence bases with no counterpoise correction, which overbinds their saddles and complexes (by up to 26 kJ/mol, or 39%, in a few tests in MP2).", "thermal_terms": "Ideal gases at 1 bar, of rigid rotors with unscaled harmonic vibrations, each in one conformer. The entropy of modes under about 100 cm⁻¹ is damped by Grimme's formula. All the methods share these terms.", "rates": "Transition-state theory from the free reactants over each saddle, with Eckart's tunnelling. That is in series with their meeting, as hard spheres 5 Å across, and with the products' parting, by detailed balance with such a meeting (or for a single product, with its falling apart at kT/h). They're forward rates, in the limit of high pressure, with any complex in a steady state. An error of 10 kJ/mol changes one eightfold at 300 °C. The shared entropies' error can be tenfold too, and isn't in the spread."}, "known_errors": ["Against measurements on small molecules, ωB97M-V missed three of our five marks. Its reaction enthalpies are off by 7 kJ/mol on average (8%) in 27 cases with no transition metal, which passed, and by 20 (24%) in 14 with one, which missed. Its 16 rates of abstraction are off threefold on average, which passed. Its 12 other rates are off twentyfold, and their changes between like cases by 106%, which missed. The worst are its only two of transition metals: Ti(NMe2)4 with NH3 is ten million times too slow, for no known reason, and Fe(CO)4 with H2, which changes spin, 20,000 times too fast. Its 20 activation energies are off by 7 kJ/mol (42%), which missed. In that order CCSD(T), which lacks that Ti case, is off by 6%, 16%, elevenfold, eightfold and 21%. Four more cases have no calculated rate. Nearly all the rates are of silanes and germanes, and none is of Mo, W, Ru, Rh or Ir, nor of an exchange between centres, a silylation, an addition to an oxo or a transfer of O.", "In 47 random cases with a rate, most of them small, a separate search from other random starts gave one over ten times higher in 1 (2%), by 300,000 times, and over ten times lower in 2.", "DFT refines only the potential's lowest saddle for a stage, unless that fails. "], "molecules": {"RhCl3": {"spin": "singlet", "other_spins_over_it_kJ_mol": {"triplet": {"ωB97M-V": 8.6, "PW6B95-D3(BJ)": -3.1, "PBE0-D3(BJ)": -10.5, "r²SCAN-D4": -22.6}, "quintet": {"ωB97M-V": 30.4, "PW6B95-D3(BJ)": 22.2, "PBE0-D3(BJ)": 11.1, "r²SCAN-D4": -10.9}}, "reacting_bonds": ["Rh–Cl 2.16 Å, order 1.09"], "charges_e": ["Rh +0.47"], "dipole_D": 2.44, "symmetry_number": 3}, "Si2H6": {"spin": "singlet", "reacting_bonds": ["Si–H 1.49 Å, order 0.95"], "charges_e": ["Si +0.20"], "dipole_D": 0.0, "symmetry_number": 6}, "RhHCl2": {"spin": "triplet", "other_spins_over_it_kJ_mol": {"singlet": {"ωB97M-V": 7.8, "PW6B95-D3(BJ)": 12.0, "PBE0-D3(BJ)": 18.5, "r²SCAN-D4": 26.8}}, "reacting_bonds": ["Rh–H 1.51 Å, order 0.94"], "charges_e": ["Rh +0.44"], "dipole_D": 0.22, "symmetry_number": 1}, "SiH3SiH2Cl": {"spin": "singlet", "reacting_bonds": ["Si–Cl 2.06 Å, order 1.11"], "charges_e": ["Si +0.25"], "dipole_D": 1.44, "symmetry_number": 1}}, "reaction_enthalpy_at_298_K_kJ_mol": {"ωB97M-V": -108.9, "PW6B95-D3(BJ)": -101.6, "PBE0-D3(BJ)": -111.0, "r²SCAN-D4": -107.5, "CCSD(T)": -102.7, "range": "9.4 kJ/mol, 9% of their mean size", "signs": "agree"}, "of_which_zero_point_kJ_mol": -1.1, "reaction_entropy_at_298_K_J_mol_K": 32.3, "ωB97M-V_reaction_free_energy_at_1_bar_kJ_mol": {"100 °C": -120.9, "200 °C": -124.0, "300 °C": -127.2, "400 °C": -130.4}, "paths": [{"whole_spin": "singlet", "tries": 88, "path": "The lowest found, which DFT didn't confirm whole, so it has no rate. A lower one may exist.", "stages": [{"no_saddle_in_DFT": "The potential has one between the reactants' complex and the products' complex. DFT converged one from it, but its descents didn't reach those minima.", "electronic_energy_of_the_potentials_saddle_over_the_free_reactants_kJ_mol": {"ωB97M-V": -128.1, "PW6B95-D3(BJ)": -134.4, "PBE0-D3(BJ)": -145.3, "r²SCAN-D4": -154.3, "range": "26.2 kJ/mol, 19% of their mean size", "signs": "agree"}}]}, {"whole_spin": "triplet", "tries": 240, "path": "The lowest found. A lower one may exist.", "stages": [{"saddle_between": "the reactants' complex and the products' complex, by descents in DFT", "imaginary_mode_cm-1": "112i", "enthalpy_over_the_free_reactants_at_298_K_kJ_mol": {"ωB97M-V": -55.2, "PW6B95-D3(BJ)": -60.8, "PBE0-D3(BJ)": -73.2, "r²SCAN-D4": -78.8, "CCSD(T)": -59.4, "range": "23.6 kJ/mol, 36% of their mean size", "signs": "agree"}, "of_which_zero_point_kJ_mol": 3.9, "entropy_at_298_K_J_mol_K": -146.4, "parting": ["Rh–Cl 2.35 Å, order 0.71", "Si–H 2.12 Å, order 0.13"], "forming": ["Rh–H 1.50 Å, order 0.80", "Si–Cl 2.47 Å, order 0.46"], "other_bonds_between_the_two": ["Rh–Si 2.57 Å, order 0.46"], "charge_on_the_first_reactants_atoms_e": -0.12, "spin_on_them": 2.03, "structure_Å": "Rh 0.00 0.00 0.00; Cl 0.17 2.29 -0.52; Cl 1.92 -0.92 -0.74; Cl -1.94 -0.65 0.88; Si 3.47 2.26 -0.13; H 3.47 3.74 -0.01; H 3.23 1.86 -1.54; H 4.76 1.72 0.36; Si 1.74 1.46 1.20; H 1.06 2.39 2.13; H 2.21 0.33 2.06; H 0.41 -0.18 1.43"}]}], "rates": {"whole_spin": "triplet", "caution": "Some of these results are doubtful; see the notes after them.", "°C": [100, 200, 300, 400], "log10_rate_constant_cm3_per_molecule_and_s": {"ωB97M-V": [-9.5, -9.5, -9.5, -9.8], "PW6B95-D3(BJ)": [-9.5, -9.4, -9.4, -9.6], "PBE0-D3(BJ)": [-9.5, -9.4, -9.4, -9.4], "r²SCAN-D4": [-9.5, -9.4, -9.4, -9.4], "CCSD(T)": [-9.5, -9.4, -9.5, -9.6], "range": [0.0, 0.1, 0.1, 0.4]}, "ωB97M-V_log10_chance_per_collision": [0.0, 0.0, -0.1, -0.4], "ωB97M-V_limited_at_300_°C_by": "the reactants' meeting, so this is only a ceiling, and the need to line up can make the real rate far lower", "ωB97M-V_tunnelling_factor_at_the_highest_saddle": [1.0, 1.0, 1.0, 1.0], "notes_on_the_results": {"caution": ["The singlet path has no rate, and may lie lower."]}}, "doubts": ["Some of these results are doubtful; see the notes after them."], "notes_on_the_results": {"doubts": ["RhCl3 is lower as a triplet in PW6B95-D3(BJ) (3 kJ/mol) and PBE0-D3(BJ) (10 kJ/mol) and r²SCAN-D4 (23 kJ/mol), but every method's values are for the singlet.", "RhCl3 is lower as a quintet in r²SCAN-D4 (11 kJ/mol), but every method's values are for the singlet.", "CCSD(T) is unsure for RhHCl2, whose T1 diagnostic is 0.063.", "The rate is the triplet path's, which the reactants in their lowest spins can reach only by a change of spin. That crossing wasn't calculated, and can make it far slower.", "Its highest saddle lies below the free reactants in electronic energy, where transition-state theory overstates the rate. No barrier was sought on the way into the complex before it.", "The singlet path has no rate, and may lie lower."]}, "run_times": ["search over shapes, conformers and spins, with the learned potential OrbMol-v2, 4 runs (4 to 8 atoms): 12 to 26 s each on 4 vCPUs (AMD EPYC, Intel Xeon).", "ωB97X-D3(BJ) relaxations and vibrations, and single points in four functionals, in PySCF, 2 runs (4 atoms): 741 to 2,170 s each on 16 vCPUs (AMD EPYC, Intel Xeon).", "ωB97X-D3(BJ) relaxations and vibrations, and single points in four functionals, in PySCF, 2 runs (8 atoms): 60 to 114 s each on 4 vCPUs (AMD EPYC, Intel Xeon).", "search for a reaction's path, with the learned potential OrbMol-v2, 3 runs (12 atoms): 327 to 520 s each on 16 vCPUs (AMD EPYC).", "ωB97X-D3(BJ) saddle search and vibrations, and single points in four functionals, in PySCF, 2 runs (12 atoms): 1,983 to 4,448 s each on 8 vCPUs (AMD EPYC).", "ωB97X-D3(BJ) relaxation of a complex, in PySCF, 2 runs (12 atoms): 529 to 940 s each on 8 vCPUs (AMD EPYC).", "CCSD(T) in a triple-zeta basis, and MP2 in that and a quadruple-zeta one, in PySCF (12 atoms): 11,975 s on 32 vCPUs (AMD EPYC).", "CCSD(T) in a triple-zeta basis, and MP2 in that and a quadruple-zeta one, in PySCF, 2 runs (4 atoms): 411 to 468 s each on 8 vCPUs (AMD EPYC).", "CCSD(T) in a triple-zeta basis, and MP2 in that and a quadruple-zeta one, in PySCF, 2 runs (8 atoms): 59 to 179 s each on 4 vCPUs (AMD EPYC)."]}